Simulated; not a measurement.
{"formula": "Rb5Se3", "space_group": "I4/m", "property": "effective masses", "method": {"name": "r²SCAN+rVV10 without spin–orbit coupling or phonons, as the bare bands' conductivity masses, averaged over each edge's carriers at 300 K", "program": "The DFT code and BoltzTraP2 26.3.1", "known_error": "We have no test on bands as narrow as its holes', whose masses depend strongly on the functional, and whose real carriers often hop as small polarons, while in our tests the electrons' masses of 12 semiconductors were 8% off HSE06's."}, "notes": ["A carrier's mass is the harmonic mean over directions.", "The distance to the next band is the least at one k-point, among the states within 0.1 eV of the edge.", "A density-of-states mass gives the effective density of states at 300 K, and can lie under the conductivity mass where a band isn't parabolic.", "Values are capped at 50 mₑ. A heavier mass is only rough, and the interpolation's noise can make it far too light.", "Coordinates of k are in the reciprocal axes of the conventional cell."], "caution": "The crystal's structure or ground state is in some doubt; see the notes after the results.", "structure": {"cell": {"a": 13.352, "c": 6.298}, "sites": [["Rb", "4d", 0, 0.5, 0.25], ["Rb", "8h", 0.0877, 0.2148, 0], ["Rb", "8h", 0.2741, 0.4076, 0], ["Se", "4e", 0, 0, 0.3076], ["Se", "8h", 0.1548, 0.6566, 0]], "relaxed_in": "r²SCAN+rVV10", "starting_structure": "a guess, made by putting other elements into another crystal's structure, and relaxing or resizing it with learned potentials"}, "values": {"electron_mass_mₑ": 0.57, "electron_masses_by_direction_mₑ": {"in the ab plane": "over 50", "along c": 0.19}, "electron_density_of_states_mass_mₑ": 4.3, "effective_density_of_conduction_states_at_300_K_per_cm3": 2.2e+20, "conduction_bottom_at": "zone-boundary point k = (0.5, 0, 0.5)", "distance_to_the_next_conduction_band_eV": 2.95, "hole_mass_mₑ": 6.9, "hole_masses_by_direction_mₑ": {"in the ab plane": 7.3, "along c": 6.1}, "hole_density_of_states_mass_mₑ": 6.1, "effective_density_of_valence_states_at_300_K_per_cm3": 3.8e+20, "valence_top_at": "zone-boundary point k = (1, 0, 0)", "distance_to_the_next_valence_band_eV": 0.0}, "ground_state": {"method": "r²SCAN+rVV10", "program": "dft", "energy_above_hull_meV_per_atom": 0, "magnetic_order": "none"}, "notes_on_the_results": {"notes": ["Electrons, whose edge lies at the zone-boundary point k = (0.5, 0, 0.5): 6700 mₑ in the ab plane and 0.19 along c, with a harmonic mean of 0.57. Their density-of-states mass, with all bands and valleys, is 4.30 mₑ. At the edge's own wavevector, the next band lies 3.24 eV higher. Among the states within 0.1 eV of the edge, that vertical distance falls to about 2.95 eV.", "The remaining notes are on the crystal's structure and ground state.", "At its size, the gap in r²SCAN+rVV10 is typically 20 to 40% too narrow, by our tests, and can be under half the real one."]}, "run_times": {"this_property": ["r²SCAN+rVV10 single point with band energies, 6 runs (16 atoms, 24 k-points): from 13 s (bands at 15 k-points) to 76 s (bands at 320 k-points) on 16 vCPUs (Intel Xeon), summing to 5.0 min.", "r²SCAN+rVV10 single point with band energies (16 atoms, 24 k-points, bands at 1 k-point): 15 s on 4 vCPUs (Intel Xeon).", "BoltzTraP2, band interpolation and Boltzmann transport (16 atoms, 10 bands, 611 irreducible k-points): 9 s on 4 vCPUs (Intel Xeon).", "Together these used 82 vCPU-minutes."]}}